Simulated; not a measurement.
{"material": "I222 Ag₂BaSnSe₄(001) on Pna2₁ MgSiN₂(010)", "family": "junctions of semiconductors and insulators", "design": {"substrate": "MgSiN2", "film": "Ag2BaSnSe4", "fit": 1}, "method": "One abrupt interface between two stoichiometric slabs in vacuum, at 0 K, with the film strained to the substrate. Indices are on the axes of each space group's standard setting. Each crystal was relaxed beforehand in r²SCAN+rVV10 in VASP. The learned potential PET-MAD ranked its faces and endings, and with D3 chose the arrangement, and but for magnetic metals and some other magnets set the film's thinning and inner displacements and each slab's far face, which DFT holds as they are. r²SCAN+rVV10 in our DFT code (PAW, 480 eV, dipole correction) relaxed up to 6 Å on each side of the interface, and the same atoms of each slab alone, for up to three pairs of endings. The values are those of the pair with the highest work of separation less the cost of its two cuts, which is the potential's less what the bare slabs gain in DFT. Band edges are those of the unstrained bulk crystals in HSE06, plus any spin–orbit shift from r²SCAN in VASP, lined up by the atoms' potentials in each slab's middle, and followed to the interface along any field there.", "check_against_measurements": {"summary": "The valence offsets were compared with published measurements on 103 pairs, whatever face was measured, and the conduction offsets on 40, many of them derived from measured gaps. They were 0.91 and 0.93 eV off (root mean square). Half of the valence offsets were within 0.38 eV, but 19 missed by over 1 eV, and the worst by 3.9 eV. Sorted afterwards, those with a face that is said to be made neutral by a partly filled plane, or with a warning of a field, did no better than predicting no change, and those with a gap of over 6 eV were about 1.2 eV off. The work and the dipole are unchecked. About a fifth of the library was added after this comparison: most of its magnets, ordered alloys and semimetals, every crystal of over 24 atoms, and those with Pr, Nd or a noble gas.", "properties": {"valence offset": {"bar": "missed, with a mean error in a change of 0.92 eV, against a bar of 0.35 and 1.76 for predicting no change", "least_change_taken_as_resolved": "0.95 eV"}, "conduction offset": {"bar": "missed, with a mean error in a change of 0.70 eV, against a bar of 0.35 and 1.42 for predicting no change", "least_change_taken_as_resolved": "0.95 eV"}}}, "warnings": ["Nothing tests how far the two crystals would react in time, or whether this interface could be grown. Other faces, endings or oxygen contents can give very different values."], "caution": "Some of these results are doubtful; see the notes after them.", "substrate": {"formula": "MgSiN2", "space_group": "Pna2_1", "lattice_lengths_A": [5.261, 6.445, 4.974], "face": "(010)", "cells_in_the_ending": 1, "outer_planes_before_relaxing": "MgSiN, N at 0.4 Å, MgSiN at 1.7 Å, N at 2.0 Å", "on_the_relaxed_bare_face": "each element's outermost atom lies at a depth of 0.0 Å for N, 0.2 Å for Mg and 0.5 Å for Si", "hse06_gap_eV": 5.59, "r2scan_rvv10_gap_without_spin_orbit_coupling_eV": 4.77, "spin_orbit_coupling_included": false, "bare_ionisation_energy_eV": 6.52, "bare_electron_affinity_eV": 0.94}, "film": {"formula": "Ag2BaSnSe4", "space_group": "I222", "lattice_lengths_A": [7.139, 7.479, 8.349], "face": "(001)", "cells_in_the_ending": 1, "outer_planes_before_relaxing": "AgSe₂, BaSn at 1.5 Å, AgSe₂ at 3.0 Å", "on_the_relaxed_bare_face": "each element's outermost atom lies at a depth of 0.0 Å for Se, 0.2 Å for Ag, 1.3 Å for Sn and 1.6 Å for Ba", "note": "The lattice lengths are the unstrained crystal's, and the bare levels the strained film's.", "hse06_gap_eV": 0.87, "r2scan_rvv10_gap_without_spin_orbit_coupling_eV": 0.39, "spin_orbit_coupling_included": true, "bare_ionisation_energy_eV": 4.85, "bare_electron_affinity_eV": 3.98}, "fit": "1 cell of Ag₂BaSnSe₄(001) on 2 of MgSiN₂(010), with [010] along [101], in 52.3 Å² and 144 atoms; the film is strained by +2.7% and −4.5% in the plane and +1.4% along its normal", "values": {"valence_offset_eV": 1.67, "conduction_offset_eV": -3.04, "work_of_separation_J_per_m2": 0.99, "shortest_distance_across_A": 2.1, "interface_dipole_eV": -0.0, "alignment": "straddling (type I), with the lower conduction edge in Ag₂BaSnSe₄ and the higher valence edge in Ag₂BaSnSe₄"}, "standard_errors": {}, "definitions": {"valence_offset_eV": "The film's valence edge less the substrate's.", "conduction_offset_eV": "The film's conduction edge less the substrate's.", "work_of_separation_J_per_m2": "The energy to part the interface into two relaxed slabs, with the film still strained.", "shortest_distance_across_A": "The shortest distance between an atom of the substrate and one of the film.", "interface_dipole_eV": "How far joining raises the film's levels against the substrate's, from where a common vacuum level puts them."}, "search": ["the learned potential PET-MAD, with D3's dispersion, relaxed 32 placings of 2 pairs of endings, and has a work of separation of 0.93 J/m² for this one", "MgSiN₂ ends, before relaxing and in one cell of its face, in MgSiN, N at 0.4 Å, MgSiN at 1.7 Å, N at 2.0 Å", "Ag₂BaSnSe₄ ends, before relaxing and in one cell of its face, in AgSe₂, BaSn at 1.5 Å, AgSe₂ at 3.0 Å", "Ag₂BaSnSe₄ is chiral, and the search may have laid it in either hand"], "other_endings": ["in the same DFT with MgSiN₂ ending in another arrangement of the same planes, which ranks 0.47 J/m² behind: valence offset +2.61 eV, conduction offset −2.11 eV, dipole +0.96 eV and work of separation 0.70 J/m², with a bare ionisation energy of 6.50 eV for MgSiN₂ and Ag–N nearest across (its joined cell's furthest atom, of Se, moved 0.85 Å; less sure, for a field in a slab)"], "bonding": "shortest distance across 2.10 Å (Sn–N, the film's atom first); contacts within 1.17 times their covalent radii and 0.7 Å of both atoms' shortest: Sn–N 1.9 per nm² at 2.10 Å, Ag–N 1.9 per nm² at 2.22 Å, Se–Si 3.8 per nm² at 2.34–2.42 Å, Ba–N 1.9 per nm² at 2.89 Å, Ag–Mg 1.9 per nm² at 2.91 Å", "structure": {"cell_A": [[4.974, 5.261, 0.0], [-4.974, 5.261, 0.0], [0.0, 0.0, 57.6]], "symbols": "N Si Mg N N Mg Si N N Si Mg N N Mg Si N N Si Mg N N Mg Si N N Si Mg N N Mg Si N N Si Mg N N Mg Si N N Si Mg N N Mg Si N N Si Mg N N Mg Si N N Si Mg N N Mg Si N N Si Mg N N Mg Si N N Si Mg N N Mg Si N N Si Mg N N Mg Si N N Si Mg N N Mg Si N Ag Se Se Ba Sn Se Se Ag Ag Se Se Ba Sn Se Se Ag Ag Se Se Ba Sn Se Se Ag Ag Se Se Ba Sn Se Se Ag Ag Se Se Ba Sn Se Se Ag Ag Se Se Ba Sn Se Se Ag", "substrate_atoms": 96, "positions_from_the_learned_potential_A": [[-2.08, 7.36, 7.05], [-2.63, 5.91, 7.55], [-0.06, 7.43, 7.21], [-4.25, 5.53, 7.45], [3.2, 4.99, 8.68], [2.48, 3.12, 8.79], [-0.04, 10.15, 8.85], [0.38, 3.2, 9.03], [0.38, 0.57, 10.27], [-0.07, 7.53, 10.45], [-2.48, 5.71, 10.51], [-1.79, 7.65, 10.64], [0.7, 2.89, 11.87], [-0.0, 10.08, 12.05], [2.42, 3.0, 12.07], [2.87, 4.69, 12.26], [-2.1, 7.32, 13.48], [-2.55, 5.63, 13.67], [-0.0, 7.45, 13.69], [-4.28, 5.52, 13.87], [3.18, 5.0, 15.1], [2.48, 3.07, 15.27], [-0.06, 10.15, 15.29], [0.38, 3.2, 15.48], [0.38, 0.57, 16.7], [-0.06, 7.52, 16.9], [-2.49, 5.7, 16.91], [-1.79, 7.63, 17.09], [0.69, 2.89, 18.32], [-0.0, 10.08, 18.5], [2.42, 3.0, 18.51], [2.87, 4.69, 18.71], [-2.1, 7.32, 19.93], [-2.55, 5.63, 20.13], [-0.01, 7.43, 20.11], [-4.27, 5.54, 20.31], [3.18, 5.02, 21.53], [2.5, 3.08, 21.7], [-0.06, 10.15, 21.71], [0.4, 3.22, 21.97], [0.37, 0.54, 23.15], [-0.04, 7.57, 23.28], [-2.48, 5.71, 23.42], [-1.77, 7.63, 23.5], [0.76, 2.78, 24.79], [-0.23, 10.08, 24.95], [2.46, 3.06, 24.87], [2.65, 4.72, 25.15], [2.89, 7.36, 7.05], [2.35, 5.91, 7.55], [-0.06, 2.17, 7.21], [0.72, 5.53, 7.45], [-1.77, 4.99, 8.68], [-2.5, 3.12, 8.79], [-0.04, 4.89, 8.85], [0.38, 8.46, 9.03], [0.38, 5.84, 10.27], [-0.07, 2.27, 10.45], [2.49, 5.71, 10.51], [-1.79, 2.39, 10.64], [0.7, 8.15, 11.87], [-0.0, 4.82, 12.05], [-2.55, 3.0, 12.07], [-2.1, 4.69, 12.26], [2.87, 7.32, 13.48], [2.42, 5.63, 13.67], [-0.0, 2.19, 13.69], [0.69, 5.52, 13.87], [-1.79, 5.0, 15.1], [-2.49, 3.07, 15.27], [-0.06, 4.89, 15.29], [0.38, 8.46, 15.48], [0.38, 5.83, 16.7], [-0.06, 2.26, 16.9], [2.48, 5.7, 16.91], [-1.79, 2.37, 17.09], [0.69, 8.15, 18.32], [-0.0, 4.82, 18.5], [-2.55, 3.0, 18.51], [-2.1, 4.69, 18.71], [2.87, 7.32, 19.93], [2.42, 5.63, 20.12], [-0.0, 2.2, 20.15], [0.7, 5.5, 20.3], [-1.79, 5.01, 21.56], [-2.5, 3.07, 21.72], [-0.06, 4.9, 21.74], [0.36, 8.46, 21.83], [0.41, 5.88, 23.12], [-0.04, 2.22, 23.35], [2.49, 5.72, 23.35], [-1.76, 2.35, 23.55], [0.74, 8.37, 24.56], [0.24, 4.81, 24.87], [-2.58, 3.11, 24.84], [-1.88, 4.67, 25.15], [0.16, 7.45, 50.32], [-0.21, 9.92, 50.55], [0.51, 4.99, 50.54], [-2.34, 4.83, 48.86], [2.64, 4.83, 49.17], [2.59, 2.74, 47.65], [2.69, 6.91, 47.65], [0.15, 7.46, 47.36], [0.15, 2.19, 46.34], [-0.29, 4.8, 46.26], [-4.38, 4.84, 46.26], [2.64, 4.83, 44.79], [-2.34, 4.83, 44.78], [-2.36, 2.71, 43.37], [-2.32, 6.94, 43.37], [0.15, 2.2, 43.28], [0.15, 7.45, 42.05], [-0.31, 10.03, 42.05], [0.61, 4.88, 42.05], [-2.34, 4.83, 40.56], [2.64, 4.83, 40.55], [-2.36, 7.97, 39.14], [2.66, 6.94, 39.13], [0.15, 7.46, 39.04], [0.15, 2.19, 37.81], [-0.31, 4.77, 37.82], [-4.37, 4.88, 37.82], [2.64, 4.83, 36.33], [-2.34, 4.83, 36.32], [-2.36, 2.71, 34.9], [-2.32, 6.94, 34.9], [0.15, 2.2, 34.81], [0.15, 7.45, 33.58], [-0.31, 10.03, 33.59], [0.61, 4.88, 33.59], [-2.34, 4.83, 32.1], [2.64, 4.83, 32.09], [-2.29, 7.94, 30.73], [2.72, 6.98, 30.72], [0.18, 7.24, 30.3], [0.22, 2.24, 29.59], [-0.51, 4.77, 29.24], [-4.38, 5.19, 28.38], [2.46, 4.74, 28.07], [-2.13, 5.0, 27.2], [2.49, 7.6, 27.03], [-1.37, 7.41, 26.77], [0.08, 1.87, 26.68]], "relaxed_positions_A": [[-2.08, 7.36, 7.05], [-2.63, 5.91, 7.55], [-0.06, 7.43, 7.21], [-4.25, 5.53, 7.45], [3.2, 4.99, 8.68], [2.48, 3.12, 8.79], [-0.04, 10.15, 8.85], [0.38, 3.2, 9.03], [0.38, 0.57, 10.27], [-0.07, 7.53, 10.45], [-2.48, 5.71, 10.51], [-1.79, 7.65, 10.64], [0.7, 2.89, 11.87], [-0.0, 10.08, 12.05], [2.42, 3.0, 12.07], [2.87, 4.69, 12.26], [-2.1, 7.32, 13.48], [-2.55, 5.63, 13.67], [-0.0, 7.45, 13.69], [-4.28, 5.52, 13.87], [3.18, 5.0, 15.1], [2.48, 3.07, 15.27], [-0.06, 10.15, 15.29], [0.38, 3.2, 15.48], [0.38, 0.57, 16.7], [-0.06, 7.52, 16.9], [-2.49, 5.7, 16.91], [-1.79, 7.63, 17.09], [0.69, 2.89, 18.32], [-0.0, 10.08, 18.5], [2.42, 3.0, 18.51], [2.87, 4.69, 18.71], [-2.1, 7.32, 19.93], [-2.55, 5.63, 20.13], [-0.01, 7.43, 20.11], [-4.28, 5.54, 20.31], [3.18, 5.02, 21.55], [2.5, 3.08, 21.71], [-0.06, 10.15, 21.72], [0.4, 3.21, 21.99], [0.38, 0.54, 23.16], [-0.04, 7.56, 23.29], [-2.48, 5.7, 23.43], [-1.77, 7.63, 23.51], [0.75, 2.77, 24.83], [-0.21, 10.09, 24.95], [2.46, 3.06, 24.89], [2.68, 4.72, 25.17], [2.89, 7.36, 7.05], [2.35, 5.91, 7.55], [-0.06, 2.17, 7.21], [0.72, 5.53, 7.45], [-1.77, 4.99, 8.68], [-2.5, 3.12, 8.79], [-0.04, 4.89, 8.85], [0.38, 8.46, 9.03], [0.38, 5.84, 10.27], [-0.07, 2.27, 10.45], [2.49, 5.71, 10.51], [-1.79, 2.39, 10.64], [0.7, 8.15, 11.87], [-0.0, 4.82, 12.05], [-2.55, 3.0, 12.07], [-2.1, 4.69, 12.26], [2.87, 7.32, 13.48], [2.42, 5.63, 13.67], [-0.0, 2.19, 13.69], [0.69, 5.52, 13.87], [-1.79, 5.0, 15.1], [-2.49, 3.07, 15.27], [-0.06, 4.89, 15.29], [0.38, 8.46, 15.48], [0.38, 5.83, 16.7], [-0.06, 2.26, 16.9], [2.48, 5.7, 16.91], [-1.79, 2.37, 17.09], [0.69, 8.15, 18.32], [-0.0, 4.82, 18.5], [-2.55, 3.0, 18.51], [-2.1, 4.69, 18.71], [2.87, 7.32, 19.93], [2.42, 5.63, 20.12], [-0.0, 2.2, 20.15], [0.69, 5.5, 20.31], [-1.8, 5.0, 21.57], [-2.5, 3.07, 21.73], [-0.06, 4.9, 21.75], [0.36, 8.46, 21.84], [0.41, 5.87, 23.13], [-0.04, 2.22, 23.37], [2.48, 5.72, 23.37], [-1.76, 2.35, 23.57], [0.74, 8.36, 24.58], [0.22, 4.82, 24.9], [-2.59, 3.11, 24.86], [-1.9, 4.67, 25.17], [0.13, 7.45, 50.3], [-0.24, 9.92, 50.52], [0.49, 4.99, 50.52], [-2.36, 4.82, 48.84], [2.61, 4.83, 49.15], [2.57, 2.74, 47.63], [2.67, 6.91, 47.63], [0.13, 7.46, 47.33], [0.12, 2.19, 46.32], [-0.31, 4.8, 46.24], [-4.4, 4.84, 46.23], [2.61, 4.83, 44.77], [-2.36, 4.83, 44.76], [-2.38, 2.71, 43.35], [-2.34, 6.94, 43.34], [0.13, 2.2, 43.25], [0.13, 7.45, 42.02], [-0.33, 10.03, 42.03], [0.58, 4.88, 42.03], [-2.36, 4.83, 40.54], [2.61, 4.83, 40.53], [-2.38, 7.97, 39.11], [2.63, 6.94, 39.11], [0.13, 7.46, 39.02], [0.13, 2.19, 37.79], [-0.33, 4.77, 37.8], [-4.39, 4.88, 37.8], [2.61, 4.83, 36.31], [-2.36, 4.83, 36.3], [-2.38, 2.71, 34.88], [-2.34, 6.94, 34.88], [0.13, 2.2, 34.79], [0.13, 7.45, 33.56], [-0.33, 10.03, 33.57], [0.58, 4.88, 33.57], [-2.36, 4.83, 32.07], [2.61, 4.83, 32.06], [-2.27, 7.95, 30.7], [2.72, 6.97, 30.7], [0.18, 7.24, 30.35], [0.22, 2.28, 29.58], [-0.51, 4.77, 29.27], [-4.37, 5.2, 28.48], [2.46, 4.73, 28.05], [-2.14, 5.0, 27.23], [2.5, 7.61, 27.08], [-1.34, 7.4, 26.79], [0.1, 1.84, 26.73]], "largest_force_eV_per_A": 0.028}, "notes_on_the_results": {"warnings": ["The slab of Ag₂BaSnSe₄ carries a field, by which its levels are put 0.20 eV lower at the interface than in its middle. The values are less sure for that.", "The crystals have begun to react or mix, and the values include that. These atoms have lost at least half of their shortest bonds to their own crystal, and are bonded to the other: 1 Se of Ag₂BaSnSe₄ (from Ag to Si)."]}, "run_times": ["structure search with the learned potential PET-MAD and D3 (144 atoms): 659 s on 16 vCPUs (AMD EPYC).", "r²SCAN+rVV10 potentials and edges of a bulk crystal in our DFT code, 2 runs (8 to 16 atoms): 6 to 8 s each on 16 vCPUs (AMD EPYC).", "HSE06 band edges of a bulk crystal in our DFT code, 2 runs (8 to 16 atoms): 16 s each on 16 vCPUs (AMD EPYC).", "r²SCAN+rVV10 relaxation of a slab in our DFT code, 5 runs (48 to 144 atoms): 51 to 411 s each on 16 vCPUs (AMD EPYC, Intel Xeon).", "r²SCAN+rVV10 single point of a slab in our DFT code, 5 runs (48 to 144 atoms): 73 to 412 s each on 16 vCPUs (AMD EPYC, Intel Xeon)."]}